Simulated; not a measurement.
{"formula": "Pd3Sn2S2", "space_group": "I2_13", "property": "Bader charges", "method": {"name": "r²SCAN, with Bader's analysis of the density", "program": "our DFT code", "known_error": "In our tests on over 100 crystals, our DFT code's and VASP's mean charges of an element differed by 0.01 e in the median, and by about 0.3 e at most, in perchlorates, where our DFT code's match a calculation with all the electrons."}, "notes": ["A Bader charge is not an oxidation state: in a salt it's usually smaller, and in an alloy it also counts how the atoms share the space.", "Our own script averages the atoms' charges, and gives any maximum of the density on a bond between two like atoms of a non-metal or metalloid to those atoms.", "Electrons between the atoms, as in an electride, count as an atom's unless the density has a maximum there.", "The values leave out spin–orbit coupling."], "caution": "The crystal's structure or ground state is in some doubt; see the notes after the results.", "structure": {"cell": {"a": 8.224}, "sites": [["Pd", "12b", 0.2883, 0, 0.25], ["Sn", "8a", -0.0029, -0.0029, -0.0029], ["S", "8a", 0.2815, 0.2815, 0.2815]], "relaxed_in": "r²SCAN", "starting_structure": "a guess, made by putting other elements into another crystal's structure, and relaxing or resizing it with learned potentials"}, "values": {"mean_charges_e": {"Pd": -0.16, "Sn": 0.8, "S": -0.56}, "mean_basin_volumes_Å3": {"Pd": 18.5, "Sn": 21.3, "S": 20.4}}, "ground_state": {"method": "r²SCAN", "program": "our DFT code", "energy_above_hull_meV_per_atom": 86, "magnetic_order": "none"}, "notes_on_the_results": {"notes": ["The remaining notes are on the crystal's structure and ground state.", "Learned potentials relaxed some other structures of this formula and put them higher, and DFT didn't calculate them, so one may still be lower."]}, "run_times": {"this_property": ["Our DFT code, r²SCAN single point with Bader charges (14 atoms, 7×7×7 k-mesh): 45 s on 4 vCPUs (AMD EPYC)."]}}